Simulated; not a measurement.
{"material": "Cmcm NbB(001) on P31c Si₃N₄(10-10)", "family": "metals on semiconductors and insulators", "design": {"substrate": "Si3N4 P31c", "film": "NbB", "fit": 1}, "method": "One abrupt interface between two stoichiometric slabs in vacuum, at 0 K, with the film strained to the substrate. Indices are on the axes of each space group's standard setting. Each crystal was relaxed beforehand in r²SCAN+rVV10 in VASP. The learned potential PET-MAD ranked its faces and endings, and with D3 chose the arrangement, and but for magnetic metals and some other magnets set the film's thinning and inner displacements and each slab's far face, which DFT holds as they are. r²SCAN+rVV10 in our DFT code (PAW, 480 eV, dipole correction) relaxed up to 6 Å on each side of the interface, and the same atoms of each slab alone, for up to three pairs of endings. The values are those of the pair with the highest work of separation less the cost of its two cuts, which is the potential's less what the bare slabs gain in DFT. Band edges are those of the unstrained bulk crystals in HSE06, plus any spin–orbit shift from r²SCAN in VASP, lined up by the atoms' potentials in each slab's middle, and followed to the interface along any field there.", "check_against_measurements": {"summary": "The barriers were compared with published measurements on 249 pairs, whatever face was measured and with a pair's two barriers related by its measured gap, and were 0.45 eV off for electrons and 0.53 for holes (root mean square), with the largest misses on wide gaps. Their differences between two substrates under one metal beat predicting none, though for electrons only narrowly without the gaps of over 5 eV, but those between two metals on one substrate didn't: they were 0.44 eV off against 0.38, though 70% of those measured at 0.2 eV or more had the right sign. The works were compared with those of 62 pairs, mostly from liquid drops on ceramics or glass and then raised by 28% (the median by which the solid metals' calculated surface energies exceed their liquids' measured surface tensions), and were 0.76 J/m² too high on average, most of all on nitrides, SiC and diamond, and their differences were worse than predicting none (1.04 against 0.54 J/m²). The dipole is unchecked. Where two metals' barriers were calculated to differ by 0.65 eV or more, the measured difference was typically a third of that, so a ranking of metals is the calculation's, and may not hold in real contacts. The 25 electron barriers that were calculated at 0.6 eV or less, with 1.5 eV or more for holes, were 0.5 eV too low on average. About a fifth of the library was added after this comparison: most of its magnets, ordered alloys and semimetals, every crystal of over 24 atoms, and those with Pr, Nd or a noble gas. Eleven electron barriers with those metals, seven of them Cr's, were then 0.77 eV off, or 0.43 without Cr on BN, which was 2.2 eV too low. Three more were stopped unfinished.", "properties": {"electron barrier": {"bar": "missed, with an error in a change of substrate of 0.63 eV, against a bar of 0.40 and 1.31 for predicting no change", "least_change_taken_as_resolved": "0.65 eV"}, "hole barrier": {"bar": "missed, with an error in a change of substrate of 0.80 eV, against a bar of 0.40 and 1.71 for predicting no change", "least_change_taken_as_resolved": "0.8 eV"}}, "failed": {"a barrier's change between two metals on one substrate": "an error of 0.44 eV, against a bar of 0.40 and 0.38 for predicting no change", "work of separation": "an error in a change of 1.04 J/m², against a bar of 0.45 and 0.54 for predicting no change"}}, "known_limit": "Against measurements of liquid metals on crystals with a gap, this method's works of separation did worse than predicting no change. They are those of ideal, clean faces, and can be many times the measured ones, above all on diamond, SiC and nitrides.", "warnings": ["Only those faces of Si₃N₄ that have small cells were tried, so it may have one of lower energy.", "Nothing tests how far the two crystals would react in time, or whether this interface could be grown. Other faces, endings or oxygen contents can give very different values."], "caution": "Some of these results are doubtful; see the notes after them.", "substrate": {"formula": "Si3N4", "space_group": "P31c", "lattice_lengths_A": [7.744, 7.744, 5.614], "face": "(10-10)", "cells_in_the_ending": 1, "outer_planes_before_relaxing": "N₂, Si₂N at 0.5 Å, Si at 1.1 Å, Si at 1.7 Å (the cut goes through a plane of N₄, and leaves it partly filled, with N₂)", "on_the_relaxed_bare_face": "each element's outermost atom lies at a depth of 0.0 Å for N and 0.7 Å for Si", "hse06_gap_eV": 6.14, "r2scan_rvv10_gap_without_spin_orbit_coupling_eV": 5.31, "spin_orbit_coupling_included": false, "bare_ionisation_energy_eV": 8.44, "bare_electron_affinity_eV": 2.29}, "film": {"formula": "NbB", "space_group": "Cmcm", "lattice_lengths_A": [3.292, 8.725, 3.164], "face": "(001)", "cells_in_the_ending": 1, "outer_planes_before_relaxing": "NbB, NbB at 1.6 Å", "on_the_relaxed_bare_face": "each element's outermost atom lies at a depth of 0.0 Å for Nb and 0.0 Å for B", "note": "The lattice lengths are the unstrained crystal's, and the bare levels the strained film's.", "bare_work_function_eV": 3.64}, "fit": "6 cells of NbB(001) on 2 of Si₃N₄(10-10), with [110] along [1-213], in 86.9 Å² and 264 atoms; the film is strained by +4.4% and −3.4% in the plane and −0.1% along its normal", "values": {"electron_barrier_eV": 4.31, "hole_barrier_eV": 1.84, "work_of_separation_J_per_m2": 3.19, "shortest_distance_across_A": 1.5, "interface_dipole_eV": -2.96}, "standard_errors": {"work_of_separation_J_per_m2": 0.26, "electron_barrier_eV": 0.34, "hole_barrier_eV": 0.34, "interface_dipole_eV": 1.23, "shortest_distance_across_A": 0.19}, "definitions": {"electron_barrier_eV": "The substrate's conduction edge less the Fermi level.", "hole_barrier_eV": "The Fermi level less the substrate's valence edge.", "work_of_separation_J_per_m2": "The energy to part the interface into two relaxed slabs, with the film still strained.", "shortest_distance_across_A": "The shortest distance between an atom of the substrate and one of the film.", "interface_dipole_eV": "How far joining raises the film's levels against the substrate's, from where a common vacuum level puts them.", "standard_errors": "Rough allowances for tied endings, a field in a slab, charge in r²SCAN's bands or a semimetal's gap on the k-mesh. They aren't statistical, and leave out the method's own error."}, "search": ["the learned potential PET-MAD, with D3's dispersion, relaxed 64 placings of 2 pairs of endings, and has a work of separation of 3.29 J/m² for this one", "Si₃N₄ ends, before relaxing and in one cell of its face, in N₂, Si₂N at 0.5 Å, Si at 1.1 Å, Si at 1.7 Å (the cut goes through a plane of N₄, and leaves it partly filled, with N₂)", "NbB ends, before relaxing and in one cell of its face, in NbB, NbB at 1.6 Å"], "other_endings": ["in the same DFT with Si₃N₄ ending in Si, SiN at 0.7 Å, N₄ at 1.2 Å, Si at 1.7 Å (the cut goes through a plane of Si₂, and leaves it partly filled, with Si), which ranks 0.30 J/m² behind: electron barrier 3.63 eV, hole barrier 2.52 eV, dipole −0.51 eV and work of separation 2.67 J/m², with a bare ionisation energy of 6.66 eV for Si₃N₄ and B–Si nearest across (its joined cell's furthest atom, of Si, moved 2.05 Å; less sure, for states deep in a bare slab's gap and a rearranged joined cell)", "another pair of endings ties with the first, in this ranking or in the potential's alone, so its values could have come first"], "bonding": "shortest distance across 1.50 Å (B–N, the film's atom first); contacts within 1.17 times their covalent radii and 0.7 Å of both atoms' shortest: B–N 4.6 per nm² at 1.50–1.55 Å, Nb–N 5.8 per nm² at 2.04–2.47 Å, B–Si 1.2 per nm² at 2.10 Å, Nb–Si 5.8 per nm² at 2.70–2.86 Å", "structure": {"cell_A": [[5.614, 7.744, 0.0], [-5.614, 7.744, 0.0], [0.0, 0.0, 46.08]], "symbols": "N N N Si Si Si Si N N N N N Si Si Si Si N N N N N Si Si Si Si N N N N N N Si Si Si Si N N N N N Si Si Si Si N N N N N Si Si Si Si N N N N N N Si Si Si Si N N N N N Si Si Si Si N N N N N Si Si Si Si N N N N N N Si Si Si Si N N N N N Si Si Si Si N N N N N Si Si Si Si N N N N N N Si Si Si Si N N N N N Si Si Si Si N N N N N Si Si Si Si N N N N N N Si Si Si Si N N N N N Si Si Si Si N N N N N Si Si Si Si N N N Nb B Nb B Nb B Nb B Nb B Nb B Nb B Nb B Nb B Nb B Nb B Nb B Nb B Nb B Nb B Nb B Nb B Nb B Nb B Nb B Nb B Nb B Nb B Nb B Nb B Nb B Nb B Nb B Nb B Nb B Nb B Nb B Nb B Nb B Nb B Nb B Nb B Nb B Nb B Nb B Nb B Nb B Nb B Nb B Nb B Nb B Nb B Nb B", "substrate_atoms": 168, "positions_from_the_learned_potential_A": [[2.78, 3.97, 7.36], [0.84, 6.24, 6.78], [-4.1, 9.03, 6.96], [0.68, 7.75, 7.47], [1.84, 5.33, 7.66], [1.75, 2.57, 7.97], [-1.45, 11.32, 8.63], [0.14, 2.8, 8.86], [-2.6, 10.15, 9.17], [-0.17, 7.74, 9.01], [1.54, 5.55, 9.33], [-1.34, 12.81, 9.53], [-0.02, 13.92, 9.79], [-0.03, 9.18, 10.06], [2.8, 5.23, 10.45], [-2.83, 9.98, 10.82], [-4.17, 8.93, 11.03], [-1.27, 9.4, 11.32], [2.49, 3.85, 11.42], [0.18, 6.54, 11.48], [2.99, 6.52, 11.57], [1.59, 7.45, 11.93], [4.45, 6.43, 12.52], [-1.17, 9.37, 13.06], [2.81, 4.09, 13.09], [-1.28, 12.64, 13.33], [-2.59, 10.2, 13.62], [1.64, 7.74, 13.64], [4.45, 7.74, 13.64], [0.22, 2.45, 13.66], [1.53, 4.9, 13.94], [-0.0, 11.84, 14.19], [-3.97, 9.37, 14.22], [1.64, 6.43, 14.76], [4.45, 7.43, 15.34], [0.22, 6.5, 15.75], [3.02, 6.54, 15.77], [-0.32, 11.62, 15.87], [-4.08, 9.43, 15.95], [-1.28, 8.9, 16.25], [-0.0, 10.05, 16.52], [-0.0, 12.97, 16.91], [-2.81, 9.09, 17.07], [2.81, 6.17, 17.46], [1.53, 5.03, 17.73], [-1.28, 13.3, 18.03], [2.49, 7.74, 18.11], [0.22, 2.66, 18.21], [-2.59, 10.37, 18.23], [1.64, 3.56, 18.65], [-1.17, 10.3, 19.22], [-1.17, 13.24, 19.77], [-2.81, 7.97, 19.8], [-1.28, 8.77, 20.04], [3.02, 6.32, 20.32], [1.64, 3.87, 20.34], [-1.16, 11.62, 20.34], [0.22, 6.32, 20.37], [-4.08, 8.77, 20.65], [-0.0, 7.97, 20.89], [1.64, 5.5, 20.92], [1.65, 2.56, 21.47], [-1.16, 11.31, 22.05], [0.23, 2.64, 22.45], [-2.58, 10.42, 22.5], [-0.31, 7.73, 22.57], [1.53, 5.51, 22.65], [-1.28, 12.77, 23.01], [-0.01, 13.94, 23.25], [0.03, 9.09, 23.58], [2.77, 5.19, 23.81], [-2.78, 10.03, 24.19], [-4.1, 8.95, 24.47], [-1.21, 9.45, 24.72], [2.45, 3.84, 24.88], [0.23, 6.44, 24.92], [2.98, 6.52, 24.9], [1.63, 7.46, 25.47], [4.4, 6.41, 25.83], [-0.82, 9.41, 26.44], [2.83, 3.93, 26.57], [-1.29, 12.6, 26.66], [-2.45, 9.98, 26.99], [-0.94, 7.68, 26.96], [-2.83, 3.97, 7.36], [0.84, 13.99, 6.78], [1.52, 9.03, 6.96], [-4.94, 7.75, 7.47], [-3.77, 5.33, 7.66], [1.75, 10.31, 7.97], [-1.45, 3.57, 8.63], [0.14, 10.54, 8.86], [3.02, 10.15, 9.17], [5.45, 7.74, 9.01], [1.54, 13.3, 9.33], [-1.34, 5.07, 9.53], [-0.02, 6.18, 9.79], [-0.03, 1.43, 10.06], [-2.82, 5.23, 10.45], [2.79, 9.98, 10.82], [1.44, 8.93, 11.03], [4.35, 9.4, 11.32], [2.49, 11.59, 11.42], [0.18, 14.29, 11.48], [-2.62, 6.52, 11.57], [-4.03, 7.45, 11.93], [-1.17, 6.43, 12.52], [-1.17, 1.63, 13.06], [-2.81, 4.09, 13.09], [-1.28, 4.9, 13.33], [3.02, 10.2, 13.62], [-3.97, 7.74, 13.64], [-1.16, 7.74, 13.64], [0.22, 10.2, 13.66], [1.53, 12.64, 13.94], [-0.0, 4.09, 14.19], [1.64, 9.37, 14.22], [-3.97, 6.43, 14.76], [-1.17, 7.43, 15.34], [0.22, 14.24, 15.75], [-2.59, 6.54, 15.77], [-0.32, 3.87, 15.87], [1.53, 9.43, 15.95], [4.34, 8.9, 16.25], [-0.0, 2.3, 16.52], [-0.0, 5.22, 16.91], [2.81, 9.09, 17.07], [-2.81, 6.17, 17.46], [1.53, 12.77, 17.73], [-1.28, 5.56, 18.03], [-3.12, 7.74, 18.11], [0.22, 10.41, 18.21], [3.02, 10.37, 18.23], [1.64, 11.3, 18.65], [-1.17, 2.56, 19.22], [-1.17, 5.5, 19.77], [2.81, 7.97, 19.8], [4.34, 8.77, 20.04], [-2.59, 6.32, 20.32], [1.64, 11.62, 20.34], [-1.16, 3.87, 20.34], [0.22, 14.07, 20.37], [1.53, 8.77, 20.65], [-0.0, 0.22, 20.89], [-3.97, 5.5, 20.92], [1.65, 10.3, 21.45], [-1.16, 3.55, 22.04], [0.23, 10.37, 22.43], [3.04, 10.39, 22.46], [5.28, 7.76, 22.59], [1.49, 13.3, 22.63], [-1.29, 5.03, 22.94], [0.01, 6.15, 23.22], [0.01, 1.38, 23.62], [-2.83, 5.28, 23.72], [2.8, 10.05, 24.15], [1.54, 8.89, 24.41], [-1.25, 1.79, 24.75], [2.41, 11.65, 24.72], [0.24, 14.33, 24.96], [-2.61, 6.68, 24.7], [-3.95, 7.51, 25.48], [-1.27, 6.46, 25.76], [-0.96, 1.82, 26.48], [2.33, 11.83, 26.43], [-1.99, 5.27, 26.82], [3.07, 10.27, 27.0], [4.12, 7.75, 27.03], [-2.37, 11.28, 39.3], [0.05, 12.93, 39.23], [0.21, 11.1, 37.81], [-1.99, 9.6, 37.73], [-2.29, 11.33, 36.18], [-0.05, 12.86, 36.17], [0.22, 11.11, 34.6], [-2.03, 9.57, 34.59], [-2.29, 11.33, 33.03], [-0.03, 12.86, 33.03], [0.23, 11.09, 31.43], [-2.04, 9.57, 31.44], [-2.28, 11.37, 29.93], [-0.02, 12.86, 29.95], [0.27, 11.33, 28.09], [-2.08, 9.69, 28.44], [-5.17, 7.41, 39.3], [-2.75, 9.06, 39.23], [-2.59, 7.23, 37.81], [0.81, 13.47, 37.73], [-5.09, 7.46, 36.18], [-2.85, 8.99, 36.17], [-2.59, 7.24, 34.6], [0.78, 13.44, 34.59], [-5.09, 7.46, 33.03], [-2.85, 8.99, 33.01], [-2.56, 7.24, 31.41], [0.79, 13.43, 31.49], [-5.05, 7.46, 29.9], [-2.89, 8.97, 29.83], [-2.66, 7.13, 28.22], [0.81, 13.49, 28.51], [1.38, 6.12, 39.3], [3.8, 7.77, 39.23], [3.96, 5.94, 37.81], [1.75, 4.43, 37.73], [1.45, 6.17, 36.18], [3.7, 7.7, 36.17], [3.96, 5.94, 34.6], [1.71, 4.41, 34.59], [1.44, 6.18, 33.0], [3.7, 7.71, 33.02], [3.96, 5.95, 31.46], [1.7, 4.43, 31.43], [1.43, 6.18, 29.73], [3.67, 7.72, 29.9], [4.06, 5.93, 28.44], [1.71, 4.36, 28.29], [-1.43, 2.25, 39.3], [0.99, 3.9, 39.23], [1.15, 2.07, 37.81], [4.56, 8.31, 37.73], [-1.35, 2.3, 36.18], [0.89, 3.83, 36.17], [1.16, 2.07, 34.6], [4.52, 8.28, 34.59], [-1.35, 2.3, 33.02], [0.89, 3.83, 33.01], [1.16, 2.08, 31.43], [4.51, 8.28, 31.46], [-1.32, 2.29, 29.88], [0.94, 3.79, 29.83], [1.19, 2.01, 28.12], [4.61, 8.21, 28.41], [-0.5, 8.7, 39.3], [1.92, 10.35, 39.23], [2.09, 8.52, 37.81], [-0.12, 7.02, 37.73], [-0.42, 8.75, 36.18], [1.83, 10.28, 36.17], [2.09, 8.53, 34.6], [-0.16, 6.99, 34.59], [-0.42, 8.75, 33.01], [1.83, 10.28, 33.01], [2.08, 8.52, 31.42], [-0.14, 7.01, 31.38], [-0.43, 8.8, 29.83], [1.77, 10.21, 29.78], [2.17, 8.51, 28.04], [-0.19, 7.11, 28.21], [-3.3, 4.83, 39.3], [-0.88, 6.48, 39.23], [-0.72, 4.65, 37.81], [2.69, 10.89, 37.73], [-3.22, 4.88, 36.18], [-0.98, 6.41, 36.17], [-0.71, 4.65, 34.6], [2.65, 10.86, 34.59], [-3.21, 4.87, 33.02], [-0.98, 6.41, 33.0], [-0.69, 4.67, 31.4], [2.65, 10.83, 31.43], [-3.21, 4.85, 29.86], [-0.99, 6.43, 29.77], [-0.69, 4.63, 28.28], [2.69, 10.79, 28.4]], "relaxed_positions_A": [[2.78, 3.97, 7.36], [0.84, 6.24, 6.78], [-4.1, 9.03, 6.96], [0.68, 7.75, 7.47], [1.84, 5.33, 7.66], [1.75, 2.57, 7.97], [-1.45, 11.32, 8.63], [0.14, 2.8, 8.86], [-2.6, 10.15, 9.17], [-0.17, 7.74, 9.01], [1.54, 5.55, 9.33], [-1.34, 12.81, 9.53], [-0.02, 13.92, 9.79], [-0.03, 9.18, 10.06], [2.8, 5.23, 10.45], [-2.83, 9.98, 10.82], [-4.17, 8.93, 11.03], [-1.27, 9.4, 11.32], [2.49, 3.85, 11.42], [0.18, 6.54, 11.48], [2.99, 6.52, 11.57], [1.59, 7.45, 11.93], [4.45, 6.43, 12.52], [-1.17, 9.37, 13.06], [2.81, 4.09, 13.09], [-1.28, 12.64, 13.33], [-2.59, 10.2, 13.62], [1.64, 7.74, 13.64], [4.45, 7.74, 13.64], [0.22, 2.45, 13.66], [1.53, 4.9, 13.94], [-0.0, 11.84, 14.19], [-3.97, 9.37, 14.22], [1.64, 6.43, 14.76], [4.45, 7.43, 15.34], [0.22, 6.5, 15.75], [3.02, 6.54, 15.77], [-0.32, 11.62, 15.87], [-4.08, 9.43, 15.95], [-1.28, 8.9, 16.25], [-0.0, 10.05, 16.52], [-0.0, 12.97, 16.91], [-2.81, 9.09, 17.07], [2.81, 6.17, 17.46], [1.53, 5.03, 17.73], [-1.28, 13.3, 18.03], [2.49, 7.74, 18.11], [0.22, 2.66, 18.21], [-2.59, 10.37, 18.23], [1.64, 3.56, 18.65], [-1.17, 10.3, 19.22], [-1.17, 13.24, 19.77], [-2.81, 7.97, 19.8], [-1.28, 8.77, 20.04], [3.02, 6.32, 20.32], [1.64, 3.87, 20.34], [-1.16, 11.62, 20.34], [0.22, 6.32, 20.37], [-4.08, 8.77, 20.65], [-0.0, 7.97, 20.89], [1.64, 5.5, 20.92], [1.65, 2.56, 21.47], [-1.16, 11.32, 22.06], [0.23, 2.64, 22.46], [-2.58, 10.42, 22.51], [-0.29, 7.73, 22.58], [1.53, 5.51, 22.66], [-1.28, 12.77, 23.01], [-0.0, 13.94, 23.26], [0.03, 9.09, 23.58], [2.78, 5.2, 23.82], [-2.78, 10.03, 24.2], [-4.09, 8.95, 24.48], [-1.21, 9.44, 24.73], [2.48, 3.84, 24.91], [0.24, 6.44, 24.94], [3.0, 6.53, 24.9], [1.64, 7.48, 25.48], [4.4, 6.41, 25.85], [-0.82, 9.39, 26.45], [2.82, 3.93, 26.61], [-1.32, 12.62, 26.69], [-2.41, 10.01, 27.04], [-0.97, 7.65, 26.98], [-2.83, 3.97, 7.36], [0.84, 13.99, 6.78], [1.52, 9.03, 6.96], [-4.94, 7.75, 7.47], [-3.77, 5.33, 7.66], [1.75, 10.31, 7.97], [-1.45, 3.57, 8.63], [0.14, 10.54, 8.86], [3.02, 10.15, 9.17], [5.45, 7.74, 9.01], [1.54, 13.3, 9.33], [-1.34, 5.07, 9.53], [-0.02, 6.18, 9.79], [-0.03, 1.43, 10.06], [-2.82, 5.23, 10.45], [2.79, 9.98, 10.82], [1.44, 8.93, 11.03], [4.35, 9.4, 11.32], [2.49, 11.59, 11.42], [0.18, 14.29, 11.48], [-2.62, 6.52, 11.57], [-4.03, 7.45, 11.93], [-1.17, 6.43, 12.52], [-1.17, 1.63, 13.06], [-2.81, 4.09, 13.09], [-1.28, 4.9, 13.33], [3.02, 10.2, 13.62], [-3.97, 7.74, 13.64], [-1.16, 7.74, 13.64], [0.22, 10.2, 13.66], [1.53, 12.64, 13.94], [-0.0, 4.09, 14.19], [1.64, 9.37, 14.22], [-3.97, 6.43, 14.76], [-1.17, 7.43, 15.34], [0.22, 14.24, 15.75], [-2.59, 6.54, 15.77], [-0.32, 3.87, 15.87], [1.53, 9.43, 15.95], [4.34, 8.9, 16.25], [-0.0, 2.3, 16.52], [-0.0, 5.22, 16.91], [2.81, 9.09, 17.07], [-2.81, 6.17, 17.46], [1.53, 12.77, 17.73], [-1.28, 5.56, 18.03], [-3.12, 7.74, 18.11], [0.22, 10.41, 18.21], [3.02, 10.37, 18.23], [1.64, 11.3, 18.65], [-1.17, 2.56, 19.22], [-1.17, 5.5, 19.77], [2.81, 7.97, 19.8], [4.34, 8.77, 20.04], [-2.59, 6.32, 20.32], [1.64, 11.62, 20.34], [-1.16, 3.87, 20.34], [0.22, 14.07, 20.37], [1.53, 8.77, 20.65], [-0.0, 0.22, 20.89], [-3.97, 5.5, 20.92], [1.65, 10.3, 21.46], [-1.16, 3.55, 22.04], [0.22, 10.37, 22.43], [3.04, 10.4, 22.46], [5.3, 7.77, 22.6], [1.49, 13.31, 22.63], [-1.28, 5.03, 22.94], [0.02, 6.15, 23.23], [0.01, 1.38, 23.63], [-2.82, 5.28, 23.71], [2.79, 10.07, 24.15], [1.54, 8.9, 24.4], [-1.26, 1.79, 24.76], [2.41, 11.66, 24.73], [0.23, 14.33, 24.97], [-2.59, 6.67, 24.7], [-3.94, 7.5, 25.48], [-1.27, 6.45, 25.76], [-1.0, 1.83, 26.49], [2.29, 11.83, 26.44], [-1.99, 5.26, 26.83], [3.04, 10.29, 27.0], [4.13, 7.75, 27.07], [-2.38, 11.27, 39.33], [0.04, 12.92, 39.26], [0.2, 11.09, 37.84], [-2.01, 9.58, 37.76], [-2.3, 11.32, 36.21], [-0.06, 12.85, 36.2], [0.21, 11.09, 34.63], [-2.04, 9.55, 34.62], [-2.32, 11.32, 33.05], [-0.04, 12.85, 33.07], [0.22, 11.08, 31.46], [-2.05, 9.56, 31.47], [-2.32, 11.35, 29.96], [-0.03, 12.86, 29.99], [0.24, 11.35, 28.14], [-2.1, 9.65, 28.46], [-5.19, 7.4, 39.33], [-2.77, 9.04, 39.26], [-2.61, 7.22, 37.84], [0.8, 13.46, 37.76], [-5.11, 7.45, 36.21], [-2.87, 8.98, 36.2], [-2.6, 7.22, 34.63], [0.76, 13.43, 34.62], [-5.12, 7.45, 33.06], [-2.86, 8.99, 33.04], [-2.57, 7.23, 31.45], [0.77, 13.42, 31.53], [-5.07, 7.46, 29.96], [-2.92, 8.96, 29.85], [-2.71, 7.12, 28.25], [0.82, 13.51, 28.53], [1.36, 6.11, 39.33], [3.78, 7.75, 39.26], [3.94, 5.93, 37.84], [1.73, 4.42, 37.76], [1.44, 6.16, 36.21], [3.68, 7.69, 36.2], [3.95, 5.93, 34.63], [1.7, 4.39, 34.62], [1.42, 6.17, 33.03], [3.69, 7.7, 33.05], [3.95, 5.93, 31.49], [1.69, 4.42, 31.47], [1.4, 6.17, 29.78], [3.69, 7.73, 29.94], [4.05, 5.94, 28.48], [1.67, 4.36, 28.32], [-1.45, 2.23, 39.33], [0.97, 3.88, 39.26], [1.13, 2.05, 37.84], [4.54, 8.29, 37.76], [-1.37, 2.28, 36.21], [0.87, 3.81, 36.2], [1.14, 2.06, 34.63], [4.51, 8.26, 34.62], [-1.38, 2.28, 33.05], [0.88, 3.83, 33.04], [1.16, 2.07, 31.46], [4.49, 8.26, 31.49], [-1.33, 2.28, 29.94], [0.91, 3.79, 29.87], [1.15, 2.04, 28.19], [4.63, 8.23, 28.42], [-0.51, 8.69, 39.33], [1.91, 10.34, 39.26], [2.07, 8.51, 37.84], [-0.14, 7.0, 37.76], [-0.43, 8.74, 36.21], [1.81, 10.27, 36.2], [2.08, 8.51, 34.63], [-0.17, 6.97, 34.62], [-0.45, 8.73, 33.03], [1.82, 10.27, 33.03], [2.07, 8.51, 31.45], [-0.16, 7.0, 31.42], [-0.45, 8.79, 29.86], [1.78, 10.2, 29.8], [2.21, 8.48, 28.09], [-0.23, 7.11, 28.23], [-3.32, 4.82, 39.33], [-0.9, 6.46, 39.26], [-0.74, 4.64, 37.84], [2.67, 10.87, 37.76], [-3.24, 4.87, 36.21], [-1.0, 6.4, 36.2], [-0.73, 4.64, 34.63], [2.63, 10.84, 34.62], [-3.24, 4.86, 33.05], [-0.98, 6.4, 33.03], [-0.71, 4.66, 31.43], [2.64, 10.83, 31.47], [-3.23, 4.84, 29.91], [-1.03, 6.41, 29.8], [-0.74, 4.61, 28.3], [2.7, 10.77, 28.42]], "largest_force_eV_per_A": 0.06}, "notes_on_the_results": {"warnings": ["Si₃N₄'s bare levels, and so the dipole, are those of its partly filled plane, and may be far from a real surface's. So may the line-up, where the crystals hardly bond.", "Alone, the slab of Si₃N₄ has rearranged, moving an atom of N by 1.2 Å. Its bare levels are that slab's, and the work is measured against it."]}, "run_times": ["structure search with the learned potential PET-MAD and D3 (264 atoms): 1,229 s on 16 vCPUs (AMD EPYC).", "r²SCAN+rVV10 potentials and edges of a bulk crystal in our DFT code (28 atoms): 8 s on 16 vCPUs (AMD EPYC).", "HSE06 band edges of a bulk crystal in our DFT code (28 atoms): 12 s on 16 vCPUs (AMD EPYC).", "r²SCAN+rVV10 relaxation of a slab in our DFT code, 5 runs (96 to 264 atoms): 89 to 475 s each on 16 vCPUs (AMD EPYC, Intel Xeon).", "r²SCAN+rVV10 single point of a slab in our DFT code, 2 runs (264 atoms): 254 to 255 s each on 60 vCPUs (Intel Xeon).", "r²SCAN+rVV10 single point of a slab in our DFT code, 3 runs (96 to 168 atoms): 86 to 376 s each on 16 vCPUs (AMD EPYC, Intel Xeon)."]}